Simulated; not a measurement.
{"series": "Solutes at the A step (close-packed, with a square microfacet) on Ni(111)", "what_changes": "the guest", "about": "These values are gathered from the members' own records, and the series may have further members that aren't given here. A pair of members is compared in the methods that have both. The methods disagree on it if two put it in opposite orders, each by more than any stated margin, and it's otherwise too close to tell if one is within that margin. Signs are counted likewise. A percentage is null where the mean size is within the margin. Agreement between methods doesn't show that they're right.", "quantities": [{"quantity": "the binding to the step, in eV", "methods_and_checks": ["Single points in VASP on PBEsol's structures, each stretched to the method's own bulk lattice, at 0 K and with no reconstruction. The method missed our check of whether guests gather at steps: r²SCAN+rVV10 matched 27 of 29 observations on our usual k-mesh, but so does always guessing steps. The cell's size is the largest numerical error that we found. In PBEsol tests of guests on Cu, Mo and Ru, terraces about 1.5 times as wide moved the binding by 0.01 to 0.12 eV, which is 5 to 40% of those over 0.1 eV."], "members": [{"member": "Ag", "r²SCAN+rVV10": 0.43, "PBEsol": 0.36, "RPBE": 0.43}, {"member": "Au", "r²SCAN+rVV10": 0.28, "PBEsol": 0.2, "RPBE": 0.24}, {"member": "Cd", "r²SCAN+rVV10": 0.44, "PBEsol": 0.36, "RPBE": 0.38}], "agreement": {"margin": 0.05, "all methods": {"on_each_member's_sign": {"agree": 3, "disagree": 0}, "on_each_pair's_order": {"agree": 2, "disagree": 0, "too_close_to_tell": 1}}, "PBEsol against r²SCAN+rVV10": {"on_each_member's_sign": {"agree": 3, "disagree": 0}, "on_each_pair's_order": {"agree": 2, "disagree": 0, "too_close_to_tell": 1}, "mean_difference": -0.0767, "mean_absolute_difference_as_percent_of_the_mean_size": 20.0, "mean_absolute_difference_in_changes_between_members_as_percent_of_their_mean_size": 6.3}, "RPBE against r²SCAN+rVV10": {"on_each_member's_sign": {"agree": 3, "disagree": 0}, "on_each_pair's_order": {"agree": 2, "disagree": 0, "too_close_to_tell": 1}, "mean_difference": -0.0333, "mean_absolute_difference_as_percent_of_the_mean_size": 8.7, "mean_absolute_difference_in_changes_between_members_as_percent_of_their_mean_size": 37.5}}}, {"quantity": "the energy in the edge, relative to that in the terrace, in eV", "methods_and_checks": ["Single points in VASP on PBEsol's structures, each stretched to the method's own bulk lattice, at 0 K and with no reconstruction. The method missed our check of whether guests gather at steps: r²SCAN+rVV10 matched 27 of 29 observations on our usual k-mesh, but so does always guessing steps. The cell's size is the largest numerical error that we found. In PBEsol tests of guests on Cu, Mo and Ru, terraces about 1.5 times as wide moved the binding by 0.01 to 0.12 eV, which is 5 to 40% of those over 0.1 eV."], "members": [{"member": "Ag", "r²SCAN+rVV10": -0.43, "PBEsol": -0.36, "RPBE": -0.37}, {"member": "Au", "r²SCAN+rVV10": -0.28, "PBEsol": -0.2, "RPBE": -0.24}, {"member": "Cd", "r²SCAN+rVV10": -0.39, "PBEsol": -0.34, "RPBE": -0.31}], "agreement": {"margin": 0.05, "all methods": {"on_each_member's_sign": {"agree": 3, "disagree": 0}, "on_each_pair's_order": {"agree": 2, "disagree": 0, "too_close_to_tell": 1}}, "PBEsol against r²SCAN+rVV10": {"on_each_member's_sign": {"agree": 3, "disagree": 0}, "on_each_pair's_order": {"agree": 2, "disagree": 0, "too_close_to_tell": 1}, "mean_difference": 0.0667, "mean_absolute_difference_as_percent_of_the_mean_size": 18.2, "mean_absolute_difference_in_changes_between_members_as_percent_of_their_mean_size": 20.0}, "RPBE against r²SCAN+rVV10": {"on_each_member's_sign": {"agree": 3, "disagree": 0}, "on_each_pair's_order": {"agree": 2, "disagree": 0, "too_close_to_tell": 1}, "mean_difference": 0.06, "mean_absolute_difference_as_percent_of_the_mean_size": 16.4, "mean_absolute_difference_in_changes_between_members_as_percent_of_their_mean_size": 26.7}}}, {"quantity": "the energy in the foot, relative to that in the terrace, in eV", "methods_and_checks": ["Single points in VASP on PBEsol's structures, each stretched to the method's own bulk lattice, at 0 K and with no reconstruction. The method missed our check of whether guests gather at steps: r²SCAN+rVV10 matched 27 of 29 observations on our usual k-mesh, but so does always guessing steps. The cell's size is the largest numerical error that we found. In PBEsol tests of guests on Cu, Mo and Ru, terraces about 1.5 times as wide moved the binding by 0.01 to 0.12 eV, which is 5 to 40% of those over 0.1 eV."], "members": [{"member": "Ag", "r²SCAN+rVV10": 0.19, "PBEsol": 0.25, "RPBE": 0.25}, {"member": "Au", "r²SCAN+rVV10": 0.19, "PBEsol": 0.22, "RPBE": 0.22}, {"member": "Cd", "r²SCAN+rVV10": 0.31, "PBEsol": 0.39, "RPBE": 0.36}], "agreement": {"margin": 0.05, "all methods": {"on_each_member's_sign": {"agree": 3, "disagree": 0}, "on_each_pair's_order": {"agree": 2, "disagree": 0, "too_close_to_tell": 1}}, "PBEsol against r²SCAN+rVV10": {"on_each_member's_sign": {"agree": 3, "disagree": 0}, "on_each_pair's_order": {"agree": 2, "disagree": 0, "too_close_to_tell": 1}, "mean_difference": 0.0567, "mean_absolute_difference_as_percent_of_the_mean_size": 24.6, "mean_absolute_difference_in_changes_between_members_as_percent_of_their_mean_size": 41.7}, "RPBE against r²SCAN+rVV10": {"on_each_member's_sign": {"agree": 3, "disagree": 0}, "on_each_pair's_order": {"agree": 2, "disagree": 0, "too_close_to_tell": 1}, "mean_difference": 0.0467, "mean_absolute_difference_as_percent_of_the_mean_size": 20.3, "mean_absolute_difference_in_changes_between_members_as_percent_of_their_mean_size": 25.0}}}, {"quantity": "the energy added against the step, relative to that in the terrace, in eV", "methods_and_checks": ["Single points in VASP on PBEsol's structures, each stretched to the method's own bulk lattice, at 0 K and with no reconstruction. The method missed our check of whether guests gather at steps: r²SCAN+rVV10 matched 27 of 29 observations on our usual k-mesh, but so does always guessing steps. The cell's size is the largest numerical error that we found. In PBEsol tests of guests on Cu, Mo and Ru, terraces about 1.5 times as wide moved the binding by 0.01 to 0.12 eV, which is 5 to 40% of those over 0.1 eV."], "members": [{"member": "Ag", "r²SCAN+rVV10": -0.43, "PBEsol": -0.34, "RPBE": -0.43}, {"member": "Au", "r²SCAN+rVV10": -0.12, "PBEsol": 0.02, "RPBE": -0.13}, {"member": "Cd", "r²SCAN+rVV10": -0.44, "PBEsol": -0.36, "RPBE": -0.38}], "agreement": {"margin": 0.05, "all methods": {"on_each_member's_sign": {"agree": 2, "disagree": 0, "too_close_to_tell": 1}, "on_each_pair's_order": {"agree": 2, "disagree": 0, "too_close_to_tell": 1}}, "PBEsol against r²SCAN+rVV10": {"on_each_member's_sign": {"agree": 2, "disagree": 0, "too_close_to_tell": 1}, "on_each_pair's_order": {"agree": 2, "disagree": 0, "too_close_to_tell": 1}, "mean_difference": 0.103, "mean_absolute_difference_as_percent_of_the_mean_size": 31.3, "mean_absolute_difference_in_changes_between_members_as_percent_of_their_mean_size": 18.7}, "RPBE against r²SCAN+rVV10": {"on_each_member's_sign": {"agree": 3, "disagree": 0}, "on_each_pair's_order": {"agree": 2, "disagree": 0, "too_close_to_tell": 1}, "mean_difference": 0.0167, "mean_absolute_difference_as_percent_of_the_mean_size": 7.1, "mean_absolute_difference_in_changes_between_members_as_percent_of_their_mean_size": 21.9}}}, {"quantity": "the energy added on the terrace, relative to that in the terrace, in eV", "methods_and_checks": ["Single points in VASP on PBEsol's structures, each stretched to the method's own bulk lattice, at 0 K and with no reconstruction. The method missed our check of whether guests gather at steps: r²SCAN+rVV10 matched 27 of 29 observations on our usual k-mesh, but so does always guessing steps. The cell's size is the largest numerical error that we found. In PBEsol tests of guests on Cu, Mo and Ru, terraces about 1.5 times as wide moved the binding by 0.01 to 0.12 eV, which is 5 to 40% of those over 0.1 eV."], "members": [{"member": "Ag", "r²SCAN+rVV10": 0.17, "PBEsol": 0.29, "RPBE": 0.0}, {"member": "Au", "r²SCAN+rVV10": 0.57, "PBEsol": 0.78, "RPBE": 0.37}, {"member": "Cd", "r²SCAN+rVV10": 0.17, "PBEsol": 0.26, "RPBE": 0.03}], "agreement": {"margin": 0.05, "all methods": {"on_each_member's_sign": {"agree": 1, "disagree": 0, "too_close_to_tell": 2}, "on_each_pair's_order": {"agree": 2, "disagree": 0, "too_close_to_tell": 1}}, "PBEsol against r²SCAN+rVV10": {"on_each_member's_sign": {"agree": 3, "disagree": 0}, "on_each_pair's_order": {"agree": 2, "disagree": 0, "too_close_to_tell": 1}, "mean_difference": 0.14, "mean_absolute_difference_as_percent_of_the_mean_size": 46.2, "mean_absolute_difference_in_changes_between_members_as_percent_of_their_mean_size": 30.0}, "RPBE against r²SCAN+rVV10": {"on_each_member's_sign": {"agree": 1, "disagree": 0, "too_close_to_tell": 2}, "on_each_pair's_order": {"agree": 2, "disagree": 0, "too_close_to_tell": 1}, "mean_difference": -0.17, "mean_absolute_difference_as_percent_of_the_mean_size": 56.0, "mean_absolute_difference_in_changes_between_members_as_percent_of_their_mean_size": 15.0}}}]}